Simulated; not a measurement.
{"property": "wetting of a surface by a metal: the energies of its first pseudomorphic layers", "metal": "Zn", "substrate": "monolayer MoS₂", "series": ["Whole layers on monolayer MoS₂, by the metal", "Whole layers of Zn, by the substrate"], "slab": "It's one free-standing layer. Its cell has 3 atoms.", "method": "Plane-wave PAW DFT, with a dipole correction, a 15×15 k-mesh and 0.15 eV of Gaussian smearing, from which the energies are extrapolated to none. r²SCAN+rVV10 (cutoff 450 eV) chose the structures. PBEsol (420 eV) and rev-vdW-DF2 (420 eV) relaxed those again wherever they give a value, with no wider search. Each of these has its own lattice constant. In the DFT code each final energy had a search for lower electronic states with collinear spins, which doesn't try every magnetic order. There is no spin–orbit, zero-point or thermal term, and no vibrations were calculated. The free atom is in each method's lowest state, which needn't be the real atom's.", "search": "Each layer has one atom in the face's smallest cell. It was relaxed from several symmetric places on each of the lowest stacks so far. Each method then relaxed the best again from a shifted start with no symmetry, while the other places may be saddles. Structures in which the metal tears the sheet weren't searched for, and can lie lower. The face's smallest cell allows nothing with a longer period, such as a slightly denser or looser layer, a dislocation, a ripple, or an alloy or antiferromagnetic order within a layer, any of which could lie lower. The clean face is unreconstructed too, which favours wetting where the real one reconstructs.", "definitions": "A layer's energy is the best stack's with it less the best without it, for each atom, over the unstrained bulk metal. If the first is negative, a whole layer is lower than large islands on this bare surface, so the metal wets it in equilibrium. If it's positive, this pseudomorphic layer alone doesn't wet.", "known_errors": "This method missed our own mark against measurements. In r²SCAN+rVV10 the first layer's sign gave the observed growth in 29 of 35 pairs, and wrongly said 'wets' in 1 and 'does not wet' in 5, while guessing that metals alone are wetted gets 29. Most of the latter misses are cobalt's. Real growth needn't be in equilibrium, and no nitride or carbide was among those pairs. On twelve of their own faces, metals' layers, which should be zero, were within 0.04 eV of it (about 1% of their cohesive energies). The smallest cell can hold a layer that isn't stable. ", "layers'_energies_over_the_bulk_metal_eV": {"layer 1": {"r²SCAN+rVV10": 0.92, "PBEsol": 0.87, "rev-vdW-DF2": 0.63}, "layer 2": {"r²SCAN+rVV10": 0.25, "PBEsol": 0.21, "rev-vdW-DF2": 0.24}, "layer 3": {"r²SCAN+rVV10": 0.21, "PBEsol": 0.18, "rev-vdW-DF2": 0.14}}, "agreement_on_the_sign": {"layer 1": "all 3 methods agree", "layer 2": "all 3 methods agree", "layer 3": "all 3 methods agree"}, "first_layer's_change_of_the_surface_energy_J_per_m2": {"r²SCAN+rVV10": 1.68, "PBEsol": 1.63, "rev-vdW-DF2": 1.17}, "first_layer's_binding_against_free_atoms_eV": {"r²SCAN+rVV10": 0.77, "PBEsol": 0.71, "rev-vdW-DF2": 0.47}, "free_atom's_unpaired_electrons": {"r²SCAN+rVV10": 0.0, "PBEsol": 0.0, "rev-vdW-DF2": 0.0}, "bulk_metal_cohesive_energy_eV": {"r²SCAN+rVV10": 1.69, "PBEsol": 1.58, "rev-vdW-DF2": 1.1}, "in_r²SCAN+rVV10": {"surface_cell_ang": [[3.172, 0.0], [1.586, 2.747]], "bulk_metal": "hcp, with a = 2.594 Å and c = 4.880 Å", "principal_strains_of_the_layers_percent": {"against its own hcp (0001)": [22.3, 22.3], "against fcc (111) at the same volume per atom": [16.6, 16.6]}, "clean_slab": {"highest_filled_and_lowest_empty_level_on_the_mesh_from_the_vacuum_eV": [-6.16, -4.39]}, "with 1 layer": {"neighbours_beneath_from_the_first_layer_up": ["1 S at 2.62 Å, and straight above S at a depth of 2.62 Å"], "top_layer's_other_places_over_this_one_eV": {"2 S at 3.09 Å and 1 S at 3.56 Å": 0.04, "3 S at 3.20 Å": 0.04, "3 S at 3.26 Å, and straight above Mo at a depth of 4.27 Å": 0.06}, "bader_charges_from_the_first_layer_up_e": [0.11], "Hirshfeld_moments_from_the_first_layer_up_muB": [0.0], "work_function_eV": 4.06, "atoms_ang": ["S 1.586 0.916 1.936", "Mo 0.000 0.000 3.487", "S 1.586 0.916 5.045", "Zn 1.586 0.916 7.669"]}, "with 2 layers": {"neighbours_beneath_from_the_first_layer_up": ["1 S at 2.46 Å, and straight above S at a depth of 2.46 Å", "3 Zn at 2.56 Å, and straight above Mo at a depth of 5.82 Å"], "bader_charges_from_the_first_layer_up_e": [0.14, 0.01], "Hirshfeld_moments_from_the_first_layer_up_muB": [0.0, 0.0], "work_function_eV": 4.35, "atoms_ang": ["S 1.586 0.916 2.022", "Mo 0.000 0.000 3.578", "S 1.586 0.916 5.151", "Zn 1.586 0.916 7.612", "Zn 4.759 2.747 9.402"]}, "with 3 layers": {"neighbours_beneath_from_the_first_layer_up": ["1 S at 2.43 Å, and straight above S at a depth of 2.43 Å", "2 Zn at 2.56 Å and 1 Zn at 2.57 Å, and straight above Mo at a depth of 5.80 Å", "2 Zn at 2.61 Å and 1 Zn at 2.62 Å, and straight above Zn at a depth of 3.66 Å"], "bader_charges_from_the_first_layer_up_e": [0.18, -0.04, 0.02], "Hirshfeld_moments_from_the_first_layer_up_muB": [0.0, 0.0, 0.0], "work_function_eV": 4.48, "atoms_ang": ["S 1.717 0.991 2.080", "Mo 0.130 0.075 3.638", "S 1.717 0.991 5.218", "Zn 1.719 0.993 7.647", "Zn 4.890 2.824 9.442", "Zn 6.481 3.742 11.304"]}}, "run_times": ["r²SCAN+rVV10 scan of a sheet's lattice constant in the DFT code (3 atoms): 13 s on 8 vCPUs (AMD EPYC).", "r²SCAN+rVV10 relaxation of a clean slab (3 atoms): 16 s on 16 vCPUs (AMD EPYC).", "r²SCAN+rVV10 relaxation of whole layers, with the search for lower states, in the DFT code, 27 runs (4 to 6 atoms): 26 to 123 s each on 8 vCPUs (AMD EPYC, Intel Xeon).", "r²SCAN+rVV10 relaxation of whole layers from a shifted start, with no symmetry, in the DFT code, 3 runs (4 to 6 atoms): 23 to 24 s each on 8 vCPUs (AMD EPYC).", "PBEsol scan of a sheet's lattice constant in the DFT code (3 atoms): 12 s on 8 vCPUs (AMD EPYC).", "PBEsol relaxation of a clean slab (3 atoms): 4 s on 16 vCPUs (AMD EPYC).", "PBEsol relaxation of whole layers, with the search for lower states, in the DFT code, 3 runs (4 to 6 atoms): 23 to 33 s each on 8 vCPUs (AMD EPYC).", "PBEsol relaxation of whole layers from a shifted start, with no symmetry, in the DFT code, 3 runs (4 to 6 atoms): 15 to 20 s each on 8 vCPUs (AMD EPYC).", "rev-vdW-DF2 scan of a sheet's lattice constant in the DFT code (3 atoms): 16 s on 8 vCPUs (AMD EPYC).", "rev-vdW-DF2 relaxation of a clean slab (3 atoms): 4 s on 16 vCPUs (AMD EPYC).", "rev-vdW-DF2 relaxation of whole layers, with the search for lower states, in the DFT code, 3 runs (4 to 6 atoms): 24 to 41 s each on 8 vCPUs (AMD EPYC).", "rev-vdW-DF2 relaxation of whole layers from a shifted start, with no symmetry, in the DFT code, 3 runs (4 to 6 atoms): 14 to 26 s each on 8 vCPUs (AMD EPYC).", "r²SCAN+rVV10 single point of a clean slab, with the search for lower states, in the DFT code (3 atoms): 15 s on 16 vCPUs (AMD EPYC).", "r²SCAN+rVV10 states of a free atom in the DFT code (1 atoms): 23 s on 8 vCPUs (AMD EPYC).", "r²SCAN+rVV10 relaxation of a bulk metal in the DFT code (2 atoms): 10 s on 8 vCPUs (AMD EPYC).", "PBEsol single point of a clean slab, with the search for lower states, in the DFT code (3 atoms): 12 s on 16 vCPUs (AMD EPYC).", "PBEsol states of a free atom in the DFT code (1 atoms): 11 s on 8 vCPUs (AMD EPYC).", "PBEsol relaxation of a bulk metal in the DFT code (2 atoms): 8 s on 8 vCPUs (AMD EPYC).", "rev-vdW-DF2 single point of a clean slab, with the search for lower states, in the DFT code (3 atoms): 10 s on 16 vCPUs (AMD EPYC).", "rev-vdW-DF2 states of a free atom in the DFT code (1 atoms): 14 s on 8 vCPUs (AMD EPYC).", "rev-vdW-DF2 relaxation of a bulk metal in the DFT code (2 atoms): 12 s on 8 vCPUs (AMD EPYC)."]}